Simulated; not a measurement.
{"formula": "Rb2Na4Be2O5", "space_group": "P4_2/mnm", "property": "Bader charges", "method": {"name": "r²SCAN, with Bader's analysis of the density", "program": "our DFT code", "known_error": "In our tests on over 100 crystals, our DFT code's and VASP's mean charges of an element differed by 0.01 e in the median, and by about 0.3 e at most, in perchlorates, where our DFT code's match a calculation with all the electrons."}, "notes": ["A Bader charge is not an oxidation state: in a salt it's usually smaller, and in an alloy it also counts how the atoms share the space.", "Our own script averages the atoms' charges, and gives any maximum of the density on a bond between two like atoms of a non-metal or metalloid to those atoms.", "The remaining notes are on the crystal's structure and ground state.", "The gap in r²SCAN is typically 20 to 30% too narrow, by our tests."], "values": {"mean_charges_e": {"Rb": 0.77, "Na": 0.85, "Be": 1.73, "O": -1.68}, "mean_basin_volumes_Å3": {"Rb": 24.1, "Na": 8.6, "Be": 1.7, "O": 19.2}}, "structure": {"cell": {"a": 6.09, "c": 9.814}, "sites": [["Rb", "4f", 0.3154, 0.3154, 0], ["Na", "4d", 0, 0.5, 0.25], ["Na", "4e", 0, 0, 0.2276], ["Be", "4g", 0.1832, 0.8168, 0], ["O", "2a", 0, 0, 0], ["O", "8j", 0.2332, 0.2332, 0.359]], "relaxed_in": "r²SCAN", "starting_structure": "a guess, made by putting other elements into another crystal's structure, and relaxing or resizing it with learned potentials"}, "ground_state": {"method": "r²SCAN", "program": "our DFT code", "energy_above_hull_meV_per_atom": 0, "magnetic_order": "none"}, "run_times": {"this_property": ["Our DFT code, r²SCAN single point with Bader charges (26 atoms, 100 k-points): 30 s on 4 vCPUs (Intel Xeon)."]}}